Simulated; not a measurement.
{"series": "Diffusion of Mo in place of Co, with one Co vacancy, along grain boundaries of CoSi2 (fluorite)", "what_changes": "the boundary", "about": "These values are gathered from the members' own records, and the series may have further members that aren't given here. A pair of members is compared in the methods that have both. The methods disagree on it if two put it in opposite orders, each by more than any stated margin, and it's otherwise too close to tell if one is within that margin. Signs are counted likewise. A percentage is null where the mean size is within the margin. Agreement between methods doesn't show that they're right.", "quantities": [{"quantity": "migration barrier in the easiest direction, in eV", "methods_and_checks": ["r²SCAN forms and saddles in the DFT code, from a learned potential's search, with the other methods as single points on those structures, scaled to their own lattices. They're at 0 K, with one defect in a small periodic cell. Each migration barrier counts from the lowest state in its own cell, so a boundary that binds the mover can have a higher one than the crystal and still carry more. A migration barrier leaves out the cost of forming the defect. Antisites weren't sought beside a guest, while one of the host's own defects stands for any small group that was found with that atom less or more. Too few measurements could be compared to pass or fail our migration barriers in conducting compounds. The mean error of r²SCAN was 1.56 eV for 3 loosely measured activation energies of guests in films of TiN (205% of their size, with all of ours too high). Such measurements disagree widely, and a film may have open gaps between its grains. "], "members": [{"member": "Σ11 (113)[1-10] symmetric tilt boundary", "note": "For Mo in place of Co, with one Co vacancy, at the boundary: its route along [1-10] passes a form with an atom on another element's site, and such routes weren't sought systematically. For Mo in place of Co, with one Co vacancy, at the boundary: its highest hop along [1-10] moves 3 atoms at once, by 7.2 Å in all, in a cell only 8.4 Å wide, so its barrier may depend on that width. At the boundary a lone Co vacancy's lowest route passes through antisites in r²SCAN. Those weren't sought systematically beside the guest, so the guest's barrier may be too high, and its values don't compare with that vacancy's.", "r²SCAN": 3.71, "PBEsol": 3.63, "RPBE": 3.24}, {"member": "Σ5 (310)[001] symmetric tilt boundary", "note": "At the boundary its lowest form is Si on Co and an empty site of Si, which in r²SCAN is 1.06 eV under the lowest listed one with no antisite. For Mo in place of Co, with one Co vacancy, at the boundary: its lowest form has an atom on another element's site, and might come apart. Such forms weren't sought systematically, so other cells may have one that was missed. In r²SCAN, at the relaxations' settings, it lies 1.02 eV under the lowest relaxed form with none, from which its barriers would be that much lower. The relaxed hops of its routes don't pass that form, so its barriers assume equilibrium between the forms, and leaving it may take more. For Mo in place of Co, with one Co vacancy, at the boundary: its route along [001] passes a form with an atom on another element's site, and such routes weren't sought systematically. At the boundary a lone Co vacancy's lowest form has antisites in r²SCAN. Those weren't sought systematically beside the guest, so the pair may be only metastable, and its values don't compare with that vacancy's.", "r²SCAN": 4.23, "PBEsol": 3.86, "RPBE": 3.57}], "agreement": {"margin": 0.05, "all methods": {"on_each_member's_sign": {"agree": 2, "disagree": 0}, "on_each_pair's_order": {"agree": 1, "disagree": 0}}, "PBEsol against r²SCAN": {"on_each_member's_sign": {"agree": 2, "disagree": 0}, "on_each_pair's_order": {"agree": 1, "disagree": 0}, "mean_difference": -0.225, "mean_absolute_difference_as_percent_of_the_mean_size": 5.7, "mean_absolute_difference_in_changes_between_members_as_percent_of_their_mean_size": 55.8}, "RPBE against r²SCAN": {"on_each_member's_sign": {"agree": 2, "disagree": 0}, "on_each_pair's_order": {"agree": 1, "disagree": 0}, "mean_difference": -0.565, "mean_absolute_difference_as_percent_of_the_mean_size": 14.2, "mean_absolute_difference_in_changes_between_members_as_percent_of_their_mean_size": 36.5}}}, {"quantity": "segregation energy of the lowest state, in eV (negative where it's bound)", "methods_and_checks": ["r²SCAN forms and saddles in the DFT code, from a learned potential's search, with the other methods as single points on those structures, scaled to their own lattices. They're at 0 K, with one defect in a small periodic cell. Each migration barrier counts from the lowest state in its own cell, so a boundary that binds the mover can have a higher one than the crystal and still carry more. A migration barrier leaves out the cost of forming the defect. Antisites weren't sought beside a guest, while one of the host's own defects stands for any small group that was found with that atom less or more. Too few measurements could be compared to pass or fail our migration barriers in conducting compounds. The mean error of r²SCAN was 1.56 eV for 3 loosely measured activation energies of guests in films of TiN (205% of their size, with all of ours too high). Such measurements disagree widely, and a film may have open gaps between its grains. "], "members": [{"member": "Σ11 (113)[1-10] symmetric tilt boundary", "note": "For Mo in place of Co, with one Co vacancy, at the boundary: its route along [1-10] passes a form with an atom on another element's site, and such routes weren't sought systematically. For Mo in place of Co, with one Co vacancy, at the boundary: its highest hop along [1-10] moves 3 atoms at once, by 7.2 Å in all, in a cell only 8.4 Å wide, so its barrier may depend on that width. For Mo in place of Co, with one Co vacancy, in the perfect crystal: its route in any direction passes a form with an atom on another element's site, and such routes weren't sought systematically. At the boundary a lone Co vacancy's lowest route passes through antisites in r²SCAN. Those weren't sought systematically beside the guest, so the guest's barrier may be too high, and its values don't compare with that vacancy's.", "r²SCAN": -3.25, "PBEsol": -2.83, "RPBE": -2.75}, {"member": "Σ5 (310)[001] symmetric tilt boundary", "note": "At the boundary its lowest form is Si on Co and an empty site of Si, which in r²SCAN is 1.06 eV under the lowest listed one with no antisite. For Mo in place of Co, with one Co vacancy, at the boundary: its lowest form has an atom on another element's site, and might come apart. Such forms weren't sought systematically, so other cells may have one that was missed. In r²SCAN, at the relaxations' settings, it lies 1.02 eV under the lowest relaxed form with none, from which its barriers would be that much lower. The relaxed hops of its routes don't pass that form, so its barriers assume equilibrium between the forms, and leaving it may take more. For Mo in place of Co, with one Co vacancy, at the boundary: its route along [001] passes a form with an atom on another element's site, and such routes weren't sought systematically. For Mo in place of Co, with one Co vacancy, in the perfect crystal: its route in any direction passes a form with an atom on another element's site, and such routes weren't sought systematically. At the boundary a lone Co vacancy's lowest form has antisites in r²SCAN. Those weren't sought systematically beside the guest, so the pair may be only metastable, and its values don't compare with that vacancy's.", "r²SCAN": -3.64, "PBEsol": -3.18, "RPBE": -2.91}], "agreement": {"margin": 0.05, "all methods": {"on_each_member's_sign": {"agree": 2, "disagree": 0}, "on_each_pair's_order": {"agree": 1, "disagree": 0}}, "PBEsol against r²SCAN": {"on_each_member's_sign": {"agree": 2, "disagree": 0}, "on_each_pair's_order": {"agree": 1, "disagree": 0}, "mean_difference": 0.44, "mean_absolute_difference_as_percent_of_the_mean_size": 12.8, "mean_absolute_difference_in_changes_between_members_as_percent_of_their_mean_size": 10.3}, "RPBE against r²SCAN": {"on_each_member's_sign": {"agree": 2, "disagree": 0}, "on_each_pair's_order": {"agree": 1, "disagree": 0}, "mean_difference": 0.615, "mean_absolute_difference_as_percent_of_the_mean_size": 17.9, "mean_absolute_difference_in_changes_between_members_as_percent_of_their_mean_size": 59.0}}}, {"quantity": "migration barrier in the easiest direction less the perfect crystal's, in eV", "methods_and_checks": ["r²SCAN forms and saddles in the DFT code, from a learned potential's search, with the other methods as single points on those structures, scaled to their own lattices. They're at 0 K, with one defect in a small periodic cell. Each migration barrier counts from the lowest state in its own cell, so a boundary that binds the mover can have a higher one than the crystal and still carry more. A migration barrier leaves out the cost of forming the defect. Antisites weren't sought beside a guest, while one of the host's own defects stands for any small group that was found with that atom less or more. Too few measurements could be compared to pass or fail our migration barriers in conducting compounds. The mean error of r²SCAN was 1.56 eV for 3 loosely measured activation energies of guests in films of TiN (205% of their size, with all of ours too high). Such measurements disagree widely, and a film may have open gaps between its grains. "], "members": [{"member": "Σ11 (113)[1-10] symmetric tilt boundary", "note": "For Mo in place of Co, with one Co vacancy, at the boundary: its route along [1-10] passes a form with an atom on another element's site, and such routes weren't sought systematically. For Mo in place of Co, with one Co vacancy, at the boundary: its highest hop along [1-10] moves 3 atoms at once, by 7.2 Å in all, in a cell only 8.4 Å wide, so its barrier may depend on that width. For Mo in place of Co, with one Co vacancy, in the perfect crystal: its route in any direction passes a form with an atom on another element's site, and such routes weren't sought systematically. At the boundary a lone Co vacancy's lowest route passes through antisites in r²SCAN. Those weren't sought systematically beside the guest, so the guest's barrier may be too high, and its values don't compare with that vacancy's.", "r²SCAN": 1.3, "PBEsol": 1.42, "RPBE": 1.28}, {"member": "Σ5 (310)[001] symmetric tilt boundary", "note": "At the boundary its lowest form is Si on Co and an empty site of Si, which in r²SCAN is 1.06 eV under the lowest listed one with no antisite. For Mo in place of Co, with one Co vacancy, at the boundary: its lowest form has an atom on another element's site, and might come apart. Such forms weren't sought systematically, so other cells may have one that was missed. In r²SCAN, at the relaxations' settings, it lies 1.02 eV under the lowest relaxed form with none, from which its barriers would be that much lower. The relaxed hops of its routes don't pass that form, so its barriers assume equilibrium between the forms, and leaving it may take more. For Mo in place of Co, with one Co vacancy, at the boundary: its route along [001] passes a form with an atom on another element's site, and such routes weren't sought systematically. For Mo in place of Co, with one Co vacancy, in the perfect crystal: its route in any direction passes a form with an atom on another element's site, and such routes weren't sought systematically. At the boundary a lone Co vacancy's lowest form has antisites in r²SCAN. Those weren't sought systematically beside the guest, so the pair may be only metastable, and its values don't compare with that vacancy's.", "r²SCAN": 1.81, "PBEsol": 1.65, "RPBE": 1.62}], "agreement": {"margin": 0.05, "all methods": {"on_each_member's_sign": {"agree": 2, "disagree": 0}, "on_each_pair's_order": {"agree": 1, "disagree": 0}}, "PBEsol against r²SCAN": {"on_each_member's_sign": {"agree": 2, "disagree": 0}, "on_each_pair's_order": {"agree": 1, "disagree": 0}, "mean_difference": -0.02, "mean_absolute_difference_as_percent_of_the_mean_size": 9.0, "mean_absolute_difference_in_changes_between_members_as_percent_of_their_mean_size": 54.9}, "RPBE against r²SCAN": {"on_each_member's_sign": {"agree": 2, "disagree": 0}, "on_each_pair's_order": {"agree": 1, "disagree": 0}, "mean_difference": -0.105, "mean_absolute_difference_as_percent_of_the_mean_size": 6.8, "mean_absolute_difference_in_changes_between_members_as_percent_of_their_mean_size": 33.3}}}, {"quantity": "activation energy of that mover's dilute flux in the easiest direction less the perfect crystal's, in eV (with the segregation energy counted)", "methods_and_checks": ["r²SCAN forms and saddles in the DFT code, from a learned potential's search, with the other methods as single points on those structures, scaled to their own lattices. They're at 0 K, with one defect in a small periodic cell. Each migration barrier counts from the lowest state in its own cell, so a boundary that binds the mover can have a higher one than the crystal and still carry more. A migration barrier leaves out the cost of forming the defect. Antisites weren't sought beside a guest, while one of the host's own defects stands for any small group that was found with that atom less or more. Too few measurements could be compared to pass or fail our migration barriers in conducting compounds. The mean error of r²SCAN was 1.56 eV for 3 loosely measured activation energies of guests in films of TiN (205% of their size, with all of ours too high). Such measurements disagree widely, and a film may have open gaps between its grains. "], "members": [{"member": "Σ11 (113)[1-10] symmetric tilt boundary", "note": "For Mo in place of Co, with one Co vacancy, at the boundary: its route along [1-10] passes a form with an atom on another element's site, and such routes weren't sought systematically. For Mo in place of Co, with one Co vacancy, at the boundary: its highest hop along [1-10] moves 3 atoms at once, by 7.2 Å in all, in a cell only 8.4 Å wide, so its barrier may depend on that width. For Mo in place of Co, with one Co vacancy, in the perfect crystal: its route in any direction passes a form with an atom on another element's site, and such routes weren't sought systematically. At the boundary a lone Co vacancy's lowest route passes through antisites in r²SCAN. Those weren't sought systematically beside the guest, so the guest's barrier may be too high, and its values don't compare with that vacancy's.", "r²SCAN": -1.95, "PBEsol": -1.41, "RPBE": -1.47}, {"member": "Σ5 (310)[001] symmetric tilt boundary", "note": "At the boundary its lowest form is Si on Co and an empty site of Si, which in r²SCAN is 1.06 eV under the lowest listed one with no antisite. For Mo in place of Co, with one Co vacancy, at the boundary: its lowest form has an atom on another element's site, and might come apart. Such forms weren't sought systematically, so other cells may have one that was missed. In r²SCAN, at the relaxations' settings, it lies 1.02 eV under the lowest relaxed form with none, from which its barriers would be that much lower. The relaxed hops of its routes don't pass that form, so its barriers assume equilibrium between the forms, and leaving it may take more. For Mo in place of Co, with one Co vacancy, at the boundary: its route along [001] passes a form with an atom on another element's site, and such routes weren't sought systematically. For Mo in place of Co, with one Co vacancy, in the perfect crystal: its route in any direction passes a form with an atom on another element's site, and such routes weren't sought systematically. At the boundary a lone Co vacancy's lowest form has antisites in r²SCAN. Those weren't sought systematically beside the guest, so the pair may be only metastable, and its values don't compare with that vacancy's.", "r²SCAN": -1.82, "PBEsol": -1.54, "RPBE": -1.29}], "agreement": {"margin": 0.05, "all methods": {"on_each_member's_sign": {"agree": 2, "disagree": 0}, "on_each_pair's_order": {"agree": 0, "disagree": 1}}, "PBEsol against r²SCAN": {"on_each_member's_sign": {"agree": 2, "disagree": 0}, "on_each_pair's_order": {"agree": 0, "disagree": 1}, "mean_difference": 0.41, "mean_absolute_difference_as_percent_of_the_mean_size": 21.8, "mean_absolute_difference_in_changes_between_members_as_percent_of_their_mean_size": 200.0}, "RPBE against r²SCAN": {"on_each_member's_sign": {"agree": 2, "disagree": 0}, "on_each_pair's_order": {"agree": 1, "disagree": 0}, "mean_difference": 0.505, "mean_absolute_difference_as_percent_of_the_mean_size": 26.8, "mean_absolute_difference_in_changes_between_members_as_percent_of_their_mean_size": 38.5}}}]}